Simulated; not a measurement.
{"material": "amorphous As₄₄Te₅₆", "family": "chalcogenide glasses", "design": {"Ge": 0, "As": 44, "Sb": 0, "Si": 0, "Ga": 0, "chalcogens": {"Te": 100}}, "nominal_atomic_percent": {"As": 44, "Te": 56.0}, "method": "One small cell of this glass, which a learned potential quenched from the melt. r²SCAN-D3 in the DFT code relaxed the atoms without spin, in a cell whose volume the potential had set, and HSE06 was run on the result. A gap lies between a cell's highest filled and lowest empty levels at Γ. The gap without tail states leaves about four orbitals per hundred atoms out of each band. The formation energy is from the elements' crystals, with no correction. The quench is many orders of magnitude faster than any real melt's, and the glass has no hydrogen or pores, so a deposited film may be denser or lighter. This composition may crystallise or unmix when it is really melted. In tests r²SCAN-D3 lowered the potential's resting cells by 20 to 75 meV/atom, so the potential's structures are approximate.", "check_against_measurements": "None of these values has been checked against measurements.", "atoms_in_the_cell": {"As": 36, "Te": 46}, "shows_crystalline_order": false, "formation_energy_ev_per_atom": 0.116, "r2scan_gap_ev": 0.43, "r2scan_gap_without_tail_states_ev": 0.888, "hse06_gap_ev": 0.691, "hse06_gap_without_tail_states_ev": 1.218, "relaxation": {"converged": true, "steps": 31, "energy_change_ev": -3.009, "largest_force_left_ev_per_angstrom": 0.041}, "structure_from_the_learned_potential": {"cubic_cell_side_angstrom": 13.811, "positions_angstrom": {"As": [[1.184, 0.347, 11.379], [7.552, 0.375, 6.016], [13.339, 5.739, 4.167], [12.836, 9.552, 3.24], [0.861, 12.542, 5.589], [9.663, 7.442, 11.982], [8.581, 9.078, 6.591], [4.413, 13.46, 10.475], [5.61, 5.242, 10.106], [11.462, 8.833, 8.896], [11.652, 8.843, 11.391], [4.349, 5.126, 13.4], [11.484, 4.539, 13.305], [0.563, 13.043, 1.257], [7.119, 11.895, 5.213], [1.072, 4.705, 5.881], [1.549, 2.819, 2.572], [6.252, 12.93, 3.095], [4.165, 5.231, 3.528], [9.31, 11.965, 4.02], [9.409, 0.611, 4.342], [0.444, 4.992, 1.979], [5.868, 1.643, 10.053], [13.094, 11.507, 13.567], [6.296, 2.116, 12.455], [8.24, 9.221, 12.954], [6.828, 7.759, 0.69], [12.2, 5.065, 9.539], [7.848, 0.954, 2.41], [2.796, 3.433, 4.606], [6.535, 4.601, 12.31], [12.713, 11.97, 3.845], [6.403, 11.27, 1.224], [4.072, 3.347, 9.665], [10.644, 6.786, 0.378], [7.39, 9.35, 2.528]], "Te": [[9.909, 7.749, 4.687], [2.69, 7.253, 9.31], [12.921, 1.559, 7.414], [13.149, 7.02, 8.017], [12.479, 1.089, 11.998], [3.964, 10.26, 1.213], [5.708, 3.447, 6.645], [8.941, 13.659, 8.2], [8.897, 1.537, 12.42], [1.132, 8.779, 4.726], [9.044, 13.214, 0.655], [9.695, 4.167, 11.371], [4.464, 12.808, 7.899], [11.538, 3.802, 3.936], [9.186, 7.559, 8.699], [8.452, 5.832, 1.439], [2.431, 6.694, 2.124], [6.572, 12.234, 11.353], [9.482, 5.302, 5.891], [0.347, 9.409, 0.914], [2.823, 3.481, 11.986], [10.257, 2.384, 7.801], [13.239, 5.873, 11.859], [4.83, 3.5, 1.605], [5.154, 8.821, 4.016], [9.959, 9.773, 1.042], [13.412, 1.686, 4.054], [7.312, 4.13, 4.48], [10.347, 11.168, 11.219], [7.263, 11.056, 8.92], [2.115, 8.025, 12.057], [12.74, 1.31, 0.956], [7.55, 4.108, 8.711], [0.68, 11.515, 11.159], [12.254, 12.242, 9.498], [11.081, 11.464, 5.856], [2.803, 11.7, 4.001], [3.948, 0.351, 3.443], [4.396, 9.628, 12.147], [3.039, 6.38, 6.426], [6.19, 7.9, 6.443], [0.328, 3.292, 9.224], [5.092, 8.887, 9.325], [2.228, 0.557, 7.429], [2.59, 13.802, 13.579], [0.792, 10.33, 7.02]]}}, "structure_relaxed_by_dft": {"cubic_cell_side_angstrom": 13.811, "positions_angstrom": {"As": [[1.392, 0.506, 11.336], [7.952, 0.521, 6.295], [13.326, 5.643, 4.255], [12.731, 9.41, 3.069], [0.953, 12.739, 5.791], [9.503, 7.398, 12.318], [8.387, 8.594, 6.766], [4.441, 13.381, 10.413], [5.04, 5.165, 9.772], [11.098, 8.635, 9.152], [11.427, 8.813, 11.596], [4.116, 5.337, 13.08], [11.169, 4.465, 13.664], [0.547, 13.173, 1.186], [7.271, 12.028, 5.567], [1.302, 4.567, 5.623], [1.599, 3.229, 1.975], [6.398, 12.885, 3.398], [4.307, 5.526, 3.164], [9.462, 11.774, 4.332], [9.745, 0.406, 4.538], [0.305, 5.357, 1.944], [5.785, 1.603, 10.077], [13.247, 11.658, 13.369], [6.066, 2.365, 12.389], [8.121, 9.193, 13.227], [6.714, 7.834, 0.972], [12.299, 4.926, 9.951], [8.167, 0.669, 2.675], [2.913, 3.673, 3.977], [6.236, 4.817, 11.908], [12.742, 11.635, 3.776], [6.354, 11.249, 1.419], [3.858, 3.018, 9.531], [10.5, 6.719, 0.677], [7.294, 9.39, 2.818]], "Te": [[10.418, 7.55, 5.454], [2.405, 7.714, 9.096], [12.342, 1.837, 7.532], [13.059, 6.963, 8.501], [12.632, 0.97, 11.765], [3.889, 10.556, 1.172], [5.193, 3.242, 6.535], [9.332, 13.25, 8.296], [8.624, 1.607, 12.411], [1.483, 8.809, 4.68], [9.503, 12.908, 0.796], [9.712, 3.944, 11.508], [4.656, 12.828, 7.838], [11.822, 3.522, 4.049], [8.701, 7.428, 9.152], [8.244, 5.797, 1.607], [2.409, 6.978, 1.984], [6.518, 12.02, 11.37], [9.397, 4.926, 5.402], [0.19, 9.403, 0.798], [2.411, 3.814, 11.603], [10.013, 3.309, 7.755], [13.201, 5.547, 12.359], [4.91, 3.793, 1.223], [5.106, 9.147, 4.221], [9.954, 10.17, 1.072], [0.209, 1.747, 3.68], [6.711, 2.941, 4.208], [10.648, 11.356, 11.262], [7.392, 11.285, 8.852], [2.052, 8.048, 11.909], [12.744, 1.38, 0.703], [7.012, 4.767, 8.046], [1.21, 11.558, 11.399], [12.83, 11.278, 9.521], [11.38, 11.02, 5.933], [2.72, 12.198, 3.908], [4.375, 0.733, 3.906], [4.488, 9.551, 11.932], [2.844, 6.695, 6.025], [6.336, 7.216, 5.879], [0.382, 3.38, 8.97], [5.185, 8.576, 9.287], [2.25, 0.452, 7.53], [2.586, 0.333, 13.638], [1.163, 10.415, 7.041]]}}, "run_times": ["a learned potential's quench at 0.5 K/ps in LAMMPS, 4 melts to a run, 4 runs (400 atoms): 4,071 to 4,102 s each on 4 vCPUs (Intel Xeon).", "a learned potential's quench of 6 small cells in LAMMPS (82 atoms): 219 s on 4 vCPUs (AMD EPYC).", "r²SCAN-D3 relaxation, 6 runs (81 to 82 atoms): 141 to 440 s each on 16 vCPUs (AMD EPYC, Intel Xeon).", "r²SCAN-D3 single point, 6 runs (81 to 82 atoms): 9 to 15 s each on 16 vCPUs (AMD EPYC, Intel Xeon).", "HSE06 single point, 6 runs (81 to 82 atoms): 28 to 60 s each on 16 vCPUs (AMD EPYC, Intel Xeon)."]}